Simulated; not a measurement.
{"formula": "Sr3Si2B6O16", "space_group": "P-1", "property": "lattice thermal conductivity", "of": {"temperature_K": 600}, "method": {"name": "the phonons' Boltzmann equation with three-phonon, four-phonon and isotope scattering, and wave-like tunnelling between branches, on forces from r²SCAN", "program": "The DFT code, phono3py 4.13 and FourPhonon 1.3, with our own scripts for the force constants", "known_error": "In our test of r²SCAN near 300 K on 44 crystals that are bonded in three dimensions, it lay typically 13% above single crystals' measured values and 50% above polycrystals', and one in ten was off by a factor of 2."}, "notes": ["The crystal is taken as perfectly ordered, and any mixing of its elements on one kind of site, as in a solid solution, would usually lower the conductivity, and greatly if their masses differ widely.", "The conductivity is a mean over directions, for the perfect lattice as it is at 0 K, whether or not that survives to this temperature.", "The force constants were fitted to the forces in 142 randomly displaced supercells, with Born charges found by perturbation theory with r²SCAN.", "The strongest bonds set the cubic forces' share, which says little of a loosely held atom.", "The carriers' medians are weighted by the heat that each mode carries, and that of the free path needn't be the product of the other two. These medians follow whichever modes still carry the heat, so more scattering can raise them.", "The carriers' speed along a direction is only its part that way, and the figures that name no direction are of the mean.", "Branches are counted from the lowest at each wavevector.", "The phonons' mesh has 225 wavevectors, and a listed mode's share of the heat is that of all its equivalent wavevectors together. The modes nearest Γ also stand for the longer waves that the mesh misses, so their shares, and those of the lowest frequencies, depend on the mesh.", "Tunnelling between branches is in the conductivity, and is left out of the shares of the heat and of the medians.", "An element's sites are numbered in the order in which the structure lists them.", "Wavevectors q are in the reciprocal axes of the conventional cell.", "The remaining notes are on the crystal's structure and ground state.", "The gap in r²SCAN is typically 20 to 30% too narrow, by our tests."], "structure": {"cell": {"a": 4.943, "b": 7.312, "c": 8.329, "alpha": 76.55, "beta": 77.62, "gamma": 89.26}, "sites": [["Sr", "1a", 0, 0, 0], ["Sr", "2i", 0.0981, 0.5931, 0.7495], ["Si", "2i", 0.2894, 0.1855, 0.5538], ["B", "2i", 0.2775, 0.7434, 0.3068], ["B", "2i", 0.4667, 0.0867, 0.246], ["B", "2i", 0.4659, 0.3121, 0.9624], ["O", "2i", 0.0243, 0.3008, 0.6222], ["O", "2i", 0.1903, 0.3229, 0.9865], ["O", "2i", 0.2757, 0.1775, 0.363], ["O", "2i", 0.2866, 0.9794, 0.6822], ["O", "2i", 0.3332, 0.9352, 0.2039], ["O", "2i", 0.3628, 0.6109, 0.1963], ["O", "2i", 0.403, 0.7723, 0.909], ["O", "2i", 0.4226, 0.7069, 0.4483]], "relaxed_in": "r²SCAN", "starting_structure": "a guess, made by putting other elements into another crystal's structure, and relaxing or resizing it with learned potentials"}, "values": {"conductivity_W_per_m_K": 2.8, "conductivity_by_axis_W_per_m_K": {"a": 3.1, "b": 1.8, "c": 3.6}, "principal_conductivities_W_per_m_K": [1.7, 3.1, 3.6], "isotopically_pure_conductivity_W_per_m_K": 2.8, "conductivity_in_100_nm_grains_W_per_m_K": 2.4, "conductivity_by_axis_within_one_100_nm_grain_W_per_m_K": {"a": 2.7, "b": 1.6, "c": 3.1}, "frequency_below_which_heat_is_carried_in_100_nm_grains_cm-1": {"50%": 81, "90%": 506}, "percent_of_heat_by_the_lowest_three_branches_in_100_nm_grains": 58, "lattice_thermal_diffusivity_mm2_per_s": 0.87, "isochoric_heat_capacity_MJ_per_m3_K": 3.23, "heat_carriers": {"median_free_path_nm": 12, "median_speed_km_per_s": 3.3, "median_lifetime_ps": 3.6, "percent_of_heat_capacity_that_carries_half_the_heat": 0.62}, "heat_carriers_along_the_best_direction": {"median_speed_km_per_s": 2.4, "median_lifetime_ps": 3.6, "percent_of_heat_capacity_that_carries_half_the_heat": 0.42}, "heat_carriers_along_the_worst_direction": {"median_speed_km_per_s": 2.1, "median_lifetime_ps": 4.4, "percent_of_heat_capacity_that_carries_half_the_heat": 0.28}, "frequency_below_which_heat_is_carried_cm-1": {"50%": 72, "90%": 423}, "percent_of_heat_by_frequency_cm-1": {"0 to 100": 65, "100 to 200": 14, "200 to 300": 6, "300 to 400": 4, "400 to 500": 3, "500 to 600": 1, "600 to 700": 1, "700 to 800": 1, "over 800": 5}, "percent_of_heat_by_branch": {"1": 22, "2": 21, "3": 22, "4": 2, "5": 1, "6": 1, "7 to 81": 31}, "modes_that_carry_the_most_heat": [{"branch": 3, "at": "q = (1/9, 0, 0)", "equivalent_wavevectors": 2, "frequency_cm-1": 56, "speed_km_per_s": 6.7, "lifetime_ps": 11, "percent_of_heat": 4.8}, {"branch": 3, "at": "q = (0, 0, 1/5)", "equivalent_wavevectors": 2, "frequency_cm-1": 61, "speed_km_per_s": 6.6, "lifetime_ps": 6.9, "percent_of_heat": 3.3}, {"branch": 1, "at": "q = (0, 0, 1/5)", "equivalent_wavevectors": 2, "frequency_cm-1": 28, "speed_km_per_s": 3.5, "lifetime_ps": 23, "percent_of_heat": 3.0}, {"branch": 3, "at": "q = (1/9, 0, 1/5)", "equivalent_wavevectors": 2, "frequency_cm-1": 72, "speed_km_per_s": 6.5, "lifetime_ps": 5.3, "percent_of_heat": 2.4}, {"branch": 3, "at": "q = (0, 1/5, 0)", "equivalent_wavevectors": 2, "frequency_cm-1": 55, "speed_km_per_s": 5.5, "lifetime_ps": 6.1, "percent_of_heat": 2.3}, {"branch": 3, "at": "q = (0, 1/5, 1/5)", "equivalent_wavevectors": 2, "frequency_cm-1": 72, "speed_km_per_s": 5.9, "lifetime_ps": 5.0, "percent_of_heat": 2.0}, {"branch": 2, "at": "q = (1/9, 0, 1/5)", "equivalent_wavevectors": 2, "frequency_cm-1": 44, "speed_km_per_s": 3.9, "lifetime_ps": 12, "percent_of_heat": 2.0}, {"branch": 1, "at": "q = (0, 1/5, 1/5)", "equivalent_wavevectors": 2, "frequency_cm-1": 39, "speed_km_per_s": 3.4, "lifetime_ps": 11, "percent_of_heat": 1.5}], "heat_capacity_weighted_anharmonic_linewidth_percent_of_frequency": 2.8, "cubic_forces_at_classical_thermal_displacements_percent_of_harmonic": 17, "four_phonon_percent_of_heat_carrying_phonons_scattering": 12, "tunnelling_percent_of_conductivity": 25}, "ground_state": {"method": "r²SCAN", "program": "dft", "energy_above_hull_meV_per_atom": 0, "magnetic_order": "none"}, "notes_on_the_results": {"notes": ["The direction of the lowest principal value lies 2° from the normal to a and c.", "The conductivity would be 11% higher without four-phonon scattering, and unchanged in the relaxation-time approximation.", "Our own correction for the longest sound waves, which phono3py's mesh samples poorly, gives 13% of the conductivity.", "The grains' walls are taken to scatter every phonon. The conductivity in grains includes 0.71 W/(m K) of tunnelling, which was calculated again with the walls' scattering added to the modes' widths. The values by axis within one grain include tunnelling.", "Tunnelling isn't calculated again for the mean values without four-phonon scattering and with one isotope of each element, but is held at 0.71 W/(m K).", "By the fitted force constants, the lowest optical mode at Γ is 95 cm⁻¹, with 47% of its kinetic energy on O (13% on O5 and 11% on O1), 33% on Sr (33% on Sr2) and 14% on Si; and the lowest mode of the waves that double the cell, at q = (0, 1/2, 0), is 50 cm⁻¹, with 42% of its kinetic energy on Sr (28% on Sr1 and 14% on Sr2) and 39% on O. A mode can be low because its atoms are heavy, so these shares needn't show which atom is held most loosely.", "A separate calculation of its harmonic spectrum, by frozen waves, found no imaginary mode at its own wavevectors."]}, "run_times": {"this_property": ["Drawing of randomly displaced supercells: 7 s on 4 vCPUs (AMD EPYC).", "r²SCAN single point, 144 runs: from 6 s (108 atoms, 2 k-points) to 28 s (135 atoms, 2×2×2 k-mesh) on 16 vCPUs, summing to 30 min.", "r²SCAN single point, 2 runs (81 atoms, 3 k-points): 16 to 17 s each on 4 vCPUs (AMD EPYC).", "r²SCAN DFPT permittivity and Born charges with their ground state (27 atoms, 40 k-points, further k-points of its own for the field's response): 15 s on 16 vCPUs (AMD EPYC).", "phono3py and FourPhonon, phonon Boltzmann transport with three-phonon scattering and randomly sampled four-phonon processes, after a fit of force constants to given forces (27 atoms, 225 three-phonon q-points): 33 min on 16 vCPUs (AMD EPYC).", "Together these used 17 vCPU-hours."]}}